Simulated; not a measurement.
{"formula": "La4AgCu6S10", "space_group": "P-1", "property": "plasma frequency and Fermi velocity", "method": {"name": "r²SCAN", "program": "The DFT code and BoltzTraP2 26.3.1", "known_error": "In our tests on 28 metals, its plasma frequencies missed the measured ones by 13% in the median and were mostly too high, most of all in the magnets Fe and FeSn, at 1.7 and 2.6 times the measured."}, "notes": ["BoltzTraP2 interpolated the bands from 757 irreducible k-points. The sums over the Fermi surface are at 300 K, without spin–orbit coupling. The plasma frequency is Drude's, unscreened. All electrons are taken to have one mean free path λ, which isn't calculated. Correlations that make electrons heavier are left out."], "caution": "The crystal's structure or ground state is in some doubt; see the notes after the results.", "values": {"plasma_frequency_eV": 1.05, "rms_fermi_velocity_1e5_m_per_s": 1.33, "resistivity_times_mean_free_path_1e-16_ohm_m2": 63.6, "lowest_plasma_frequency_eV": 0.89, "highest_plasma_frequency_eV": 1.22, "resistivity_times_mean_free_path_along_best_axis_1e-16_ohm_m2": 47.9, "resistivity_times_mean_free_path_along_worst_axis_1e-16_ohm_m2": 89.1}, "structure": {"cell": {"a": 6.62, "b": 7.367, "c": 8.855, "alpha": 83.46, "beta": 73.9, "gamma": 89.46}, "sites": [["Ag", "1a", 0, 0, 0], ["La", "2i", 0.2268, 0.4236, 0.675], ["La", "2i", 0.4465, 0.0886, 0.2493], ["Cu", "2i", 0.0575, 0.8383, 0.5539], ["Cu", "2i", 0.1685, 0.3986, 0.0737], ["Cu", "2i", 0.2628, 0.7046, 0.1543], ["S", "2i", 0.0274, 0.9086, 0.2954], ["S", "2i", 0.1779, 0.4053, 0.3295], ["S", "2i", 0.1827, 0.6804, 0.9179], ["S", "2i", 0.3894, 0.2129, 0.9235], ["S", "2i", 0.4111, 0.7699, 0.5027]], "relaxed_in": "r²SCAN", "starting_structure": "a guess, made by putting other elements into another crystal's structure, and relaxing or resizing it with learned potentials"}, "ground_state": {"method": "r²SCAN", "program": "dft", "energy_above_hull_meV_per_atom": 15, "magnetic_order": "none"}, "notes_on_the_results": {"notes": ["The plasma frequency is 1.22 eV at 16° from c, 1.00 at 22° from [1−10] and 0.89 at 28° from the normal to the bc plane, with a root mean square of 1.05. On their own k-mesh, these sums have 0.46 states per eV and atom at the Fermi level.", "The resistivity times λ is 47.9 × 10⁻¹⁶ Ω m² at 14° from c, 66.3 at 18° from [1−10] and 89.1 at 28° from [11−1], with a harmonic mean of 63.6.", "The remaining notes are on the crystal's structure and ground state.", "The ground state's Fermi level lies about 0.2 eV below a gap of about 1.8 eV, with 1 hole between them for every 21 atoms. A functional without exact exchange, or a high symmetry, can spread out a carrier that the real crystal traps."]}, "run_times": {"this_property": ["r²SCAN single point with band energies, 6 runs (21 atoms, 120 k-points): from 38 s (bands at 99 k-points) to 67 s (bands at 320 k-points) on 16 vCPUs, summing to 5.3 min.", "BoltzTraP2, band interpolation and Boltzmann transport, 3 runs (21 atoms, 6 bands): from 3 s (99 irreducible k-points) to 5 s (757 irreducible k-points) on 4 vCPUs (AMD EPYC), summing to 11 s.", "Together these used 86 vCPU-minutes."]}}